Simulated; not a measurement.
{"property": "hyperfine couplings of a paramagnetic defect, as ESR and ENDOR would see them", "host": "wurtzite ZnO", "formula": "ZnO", "defect": "Fe on a site of Zn", "symbol": "Fe_Zn", "charge": 0, "spin_S": "2", "method": "HSE06 in the plane-wave PAW program VASP 6.6.1 (a patched build), in a supercell at a fixed spin. The starting structure and the spin came from an earlier search over sites, shapes and spins, in r²SCAN and HSE06 in our DFT code.", "no_result": "Its calculation didn't finish. So it has no couplings here, which says nothing of the real defect's.", "run_times": ["an HSE06 relaxation and hyperfine couplings in VASP, with no result as it passed its time limit: 60,004 s on 32 vCPUs (Intel Xeon)."]}